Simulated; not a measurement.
{"what": "One Ar atom of 15 eV hits a rearranged form of amorphous Si₃N₄ with F and NH, along the normal, as an ion from a plasma would", "aimed_at": "a point 0.1 Å from the middle of the widest gap between the top atoms", "series": "Other records change one of the energy, the projectile, the angle, the aim and the surface.", "method": "Born–Oppenheimer dynamics on r²SCAN forces from plane-wave PAW DFT in VASP, at a cutoff of 400 eV, with the PAW files Si_GW, N_GW_new, H_GW, F_GW_new and Ar_GW, the Γ point, Gaussian smearing of 0.08 eV and no dipole correction. Our script moved the atoms by velocity Verlet, with a varying time step. The slab was relaxed in r²SCAN, to forces of 0.02 eV/Å, and starts at rest, with no thermal or zero-point motion. The Ar arrives as a neutral atom with 15 eV far from the surface, and stands for an ion that has been neutralised on its way in. The atoms at the slab's back are on weak springs, with friction and a mass of at least 16 daltons, so that they take up the shock as a deep solid would. Atoms over 6.1 Å to the side of the first contact have a weaker friction, which takes up what would have spread sideways, unless the projectile has touched them or they're off their sites. Spin-polarised states are tried as atoms come loose. They're also tried every 70 steps while a bond is broken. If a trial's state is lower, and the atom or group that gains the moment is loose, that gets the difference back as motion, having been pulled back by too high a state. Otherwise the difference is lost. Whatever comes clear of the slab is taken out of the cell, and its energy is corrected for the rest of its way by calculating it and the slab apart. The run ends 60 fs after the last atom had 1 eV or was on its way out, or at a limit of time or steps. It goes on for up to 510 fs after the hardest collision while a halogen, or a projectile heavier than He, is driven in and most of the energy is potential, since it may then rebound. If a bond has changed, an atom other than H is over 2 Å from its place, or the slab has gained or lost an atom, it's then relaxed with its back held, which is a sudden quench.", "surface": "The slab was cut from a glass that learned NEP potentials quenched from the melt, and that r²SCAN+rVV10 relaxed to zero stress. Its lower part is held, and the cut bonds there are capped with H. The learned PET-MAD-S 1.6 annealed both the glass and the slab's top, and r²SCAN+rVV10 then chose among several forms. This is one patch of 1.2 nm² of one glass, whose sites differ from each other and from other patches'. Its top has tetrahedra that share an edge, which may be unusually reactive. All that, and any count in its name, describes the surface as it was first made. A further search with nothing added, on learned potentials and then in DFT, found a rearranged form, which is the start here. Its energy against the first, in eV a cell, is -0.44 in r²SCAN+rVV10, -0.82 in RPBE and -0.46 in rev-vdW-DF2. Back bonds broken: 2 Si–N. New ones: 2 Si–N. Pairs of tetrahedra that share an edge, which may be unusually reactive: 6, against 5 at first. A real surface needn't have this form. For this impact it was repeated sideways, to 2 times the area. The cell is Si₆₂N₈₂F₁₀H₃₆, over 233 Å², and 8.8 Å thick. Here only 54 atoms count as its back, and the rest are free.", "known_errors": "This is one trajectory, and no yield or mean. The first collision changes smoothly with the aim and the energy, but what leaves and what damage stays can change wholly with a shift of a few tenths of an Å, as a real surface's vibrations would bring. The surface is undamaged, where one under a plasma is soon disordered. The electrons stay in their ground state, so an ion's neutralisation energy and any heating of the electrons are left out. Along the part of its path that lies no more than 1 Å outside the slab, Lindhard and Scharff's formula puts the projectile's loss to them at 1.4 eV (10% of its energy), which is only a rough guide for so slow an atom, and ignores the slab's gap, which should lessen it. The usual cells' sizes and frictions were tested with the learned potential NEP89 and a ZBL repulsion, on 780 impacts of Ar at 25 to 75 eV on 13 surfaces, against cells of about 800 to 1,500 atoms, which for the amorphous ones were wider but no deeper. The projectile's fate was the same in 97%, and the energy that it kept differed by a mean 0.4% of the impact's. Where either cell lost an atom off its top, both lost as many in about 70%. The counts of broken bonds differed by 28% of their mean. This sort of impact hasn't been checked against measurements.", "doubts": ["Some of these results are doubtful; see the notes after them."], "depths": "Depths count down from the host's top, which is the highest atom of its own elements in the slab at rest, outside any loose molecule, and are negative above that. Bonds are judged by distance.", "first_atoms_near_the_line_of_flight_in_r²SCAN": [{"atom": "H", "depth_Å": 1.72, "off_the_line_by_Å": 0.24, "bonded_to": "1 N", "its_shortest_bond_Å": 1.02, "Bader_charge_e": 0.54}, {"atom": "N", "depth_Å": 2.53, "off_the_line_by_Å": 0.37, "bonded_to": "2 Si and 1 H", "its_shortest_bond_Å": 1.02, "Bader_charge_e": -2.07}, {"atom": "Si", "depth_Å": 2.44, "off_the_line_by_Å": 1.99, "bonded_to": "4 N", "its_shortest_bond_Å": 1.68, "Bader_charge_e": 3.1}, {"atom": "Si", "depth_Å": 3.28, "off_the_line_by_Å": 1.63, "bonded_to": "4 N", "its_shortest_bond_Å": 1.69, "Bader_charge_e": 3.09}], "outcome_in_r²SCAN": "The Ar is reflected, and keeps 1.66 eV (11.1% of its energy). Nothing else leaves within 314 fs. No bond is left broken or new.", "the_trajectory_in_r²SCAN": {"fs": 314, "steps": 384, "the_projectile's_greatest_depth_Å": 1.93, "its_closest_approaches_Å": {"F": 2.28, "H": 1.63, "N": 1.96, "Si": 2.42}, "what_came_clear": [{"what": "Ar", "through": "the top", "clear_after_fs": 254, "kinetic_energy_far_away_eV": 1.66, "degrees_from_the_normal": 22, "turned_by_degrees": 158, "cost_of_the_rest_of_its_way_when_taken_out_eV": 0.02}], "greatest_kinetic_energy_of_one_of_the_slab's_atoms_eV": {"Si": {"in_the_trajectory": 0.95, "from_a_head-on_collision_of_two_free_atoms": 14.54}, "N": {"in_the_trajectory": 4.29, "from_a_head-on_collision_of_two_free_atoms": 11.53}, "F": {"in_the_trajectory": 0.57, "from_a_head-on_collision_of_two_free_atoms": 13.11}, "H": {"in_the_trajectory": 2.01, "from_a_head-on_collision_of_two_free_atoms": 1.44}}, "where_the_energy_is_at_the_end_eV": {"the_motion_of_all_that_left": 1.66, "the_motion_of_all_that_stayed": 2.98, "potential_energy": 3.27, "taken_up_by_friction": 7.76, "lost_by_the_total's_error": -0.68}, "some_steps": {"columns": ["fs", "the projectile's depth, Å", "its kinetic energy, eV", "its nearest atom, Å", "the slab's kinetic energy, eV", "the potential energy, eV"], "rows": [[1.3, -1.24, 15.04, "H 2.97", 0.0, -0.04], [8.8, -0.6, 14.98, "H 2.33", 0.0, 0.01], [16.3, 0.03, 14.04, "H 1.77", 0.06, 0.88], [24.3, 0.65, 9.68, "H 1.77", 1.61, 3.69], [29.4, 0.96, 6.09, "N 1.96", 3.58, 5.32], [36.6, 1.28, 2.89, "N 2.13", 6.75, 5.35], [57.1, 1.79, 1.43, "N 2.52", 4.36, 9.12], [79.5, 1.9, 2.18, "H 2.02", 3.9, 8.34], [117.5, 1.3, 1.24, "H 2.24", 5.08, 7.13], [172.4, 0.13, 1.36, "H 2.19", 4.5, 6.02], [195.0, -0.44, 1.59, "H 2.50", 4.44, 5.07], [237.7, -1.57, 1.69, "F 3.26", 4.15, 3.83], [278.4, null, null, null, 3.18, 3.87]]}}, "the_hardest_collision": {"about": "The step with the greatest force on the projectile, before anything had left. Its potential energy counts from the slab at rest and the projectile far away, and is a single point in each method on r²SCAN's structures.", "fs": 29.4, "depth_Å": 0.96, "nearest_atom": "N", "distance_Å": 1.96, "r²SCAN_force_eV_per_Å": 13.0, "the_projectile's_kinetic_energy_eV": 6.09, "potential_energy_eV": {"r²SCAN": 5.32, "r²SCAN+rVV10": 5.13, "PBEsol": 4.94, "RPBE": 5.75}, "the_methods'_spread": "0.81 eV, which is 5% of the impact's energy"}, "starting_structure": {"about": "36 atoms at and beneath the first contact, relaxed in r²SCAN. All places are in Cartesian Å, with x and y from the aim, and z from the host's top. The line of flight crosses x = y = 0 at z = -0.82.", "cell": [[-10.136, 10.854, 0.0], [-11.321, -10.854, 0.0], [0.0, 0.0, 22.8]], "r²SCAN_gap_on_these_k-points_eV": 4.48, "atoms": ["F 0.50 -3.67 0.61", "F -3.69 1.07 -0.33", "F 1.72 3.30 -0.37", "H 2.73 -3.18 -0.58", "F 3.74 -0.81 -0.72", "Si -3.80 -2.45 -0.82", "Si 0.56 -3.83 -0.97", "H 3.58 1.31 -0.99", "N 2.22 -3.65 -1.32", "N -2.83 -1.16 -1.51", "Si 2.83 3.46 -1.52", "H 0.22 0.11 -1.72", "N -0.57 -2.75 -1.73", "N 3.59 1.97 -1.76", "Si -3.56 0.39 -1.78", "Si -1.63 -4.07 -1.86", "N -1.96 4.20 -1.93", "Si 4.51 -1.15 -2.09", "Si -0.26 4.19 -2.41", "Si -1.37 -1.44 -2.44", "N -0.35 -0.11 -2.53", "N -2.65 1.51 -2.77", "N 0.04 2.49 -2.86", "Si 2.72 -3.38 -2.95", "Si -3.04 3.24 -2.96", "N 2.13 3.85 -3.03", "N 3.17 -1.68 -3.13", "Si -1.04 1.26 -3.28", "N 1.39 -3.95 -3.86", "Si 1.45 2.42 -3.90", "N -1.98 -1.59 -4.09", "N 2.29 0.93 -4.27", "Si 2.56 -0.78 -4.49", "N -1.15 1.04 -5.01", "Si -2.14 -0.39 -5.32", "N 1.35 -1.65 -5.34"]}, "notes_on_the_results": {"doubts": ["The total energy rose by up to 0.69 eV (5% of the impact's energy)."]}, "run_times": ["r²SCAN relaxation in VASP, 2 runs (190 atoms): 3,212 to 3,741 s each on 32 vCPUs (AMD EPYC, Intel Xeon).", "single points of a free atom or molecule in VASP, in several spin states (r²SCAN) (1 atoms): 32 s on 16 vCPUs (AMD EPYC).", "a leg of a r²SCAN trajectory in VASP, 4 runs (191 atoms): 1,568 to 7,338 s each on 32 vCPUs (AMD EPYC, Intel Xeon).", "single points in VASP (r²SCAN, r²SCAN+rVV10, PBEsol, RPBE), 2 runs (190 to 191 atoms): 456 to 511 s each on 32 vCPUs (Intel Xeon).", "single points of a free atom or molecule in VASP, in several spin states (r²SCAN, r²SCAN+rVV10, PBEsol, RPBE) (1 atoms): 54 s on 16 vCPUs (AMD EPYC).", "r²SCAN single point in VASP, with Bader's charges by critic2 (190 atoms): 361 s on 32 vCPUs (AMD EPYC)."]}